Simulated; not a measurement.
{"reaction": "Ir(EtCp) + SiH2Cl2 → IrH(SiHCl2)(EtCp)", "what": "Oxidative addition in the gas: the metal inserts into the Si–H bond of SiH2Cl2.", "abbreviations": {"EtCp": "ethylcyclopentadienyl, C7H9"}, "about": "One reaction of two uncharged molecules in the gas. The first is a precursor for atomic layer or chemical vapour deposition, a fragment of one or the product of its earlier exchanges, and the other a co-reactant, etchant, by-product or radical that it may meet. Such reactions run where doses overlap, and are only analogues of those on a surface. The reaction was listed by rule, so the same pair may react faster in another way, and its molecules may never have been made. Each is taken as a monomer, though some, such as BH3 and many of Al's, dimerise. Formulas show which atoms are joined, and no multiple bonds.", "method": {"program": "PySCF 2.15.1, in Gaussian basis sets with density fitting. Elements beyond Kr have scalar-relativistic core potentials, and lighter ones no relativity.", "search": "The learned potential OrbMol-v2 searched each molecule's shapes, conformers and spins. It sought the path from random guesses with the bonds half made, and by drawing the free molecules together, and followed each saddle down on both sides. Isomers of one complex are taken to interconvert freely.", "structures": "The lowest few forms of each molecule and the lowest path's saddles were relaxed in ωB97X-D3(BJ), in def2-TZVP with def2-SVP on C and H. So were that path's intermediates, and the reactants' complex and the deepest one where the potential binds them by over 34 kJ/mol, in one whole spin. That functional also gave the harmonic vibrations (by finite differences), the dipoles, the Mayer bond orders and the Hirshfeld charges, whose free atoms are spherical, spin-restricted Hartree–Fock ones.", "energies": "Single points on those structures in def2-TZVPD, with no counterpoise correction. ωB97M-V is the main method, and each molecule has the spin that is lowest in it. Open shells are unrestricted, and so is a singlet saddle, pair's complex or molecule with a partly filled d shell, where ωB97X-D3(BJ) finds that lower. Those states were tested for stability only in that functional, from which the others start. The d⁰ molecules of Cr, Ru and Os were tested too, unless a doubt says otherwise, but are taken as open shells only where all four functionals prefer that by 8 kJ/mol or more, since exact exchange favours it. Other singlet molecules are restricted and untested. r²SCAN has no exact exchange, and usually puts barriers too low. Spin–orbit coupling is left out, but for the levels of free O, OH and halogen atoms, which are from separate first-order PBE0 runs in our DFT code.", "thermal_terms": "Ideal gases at 1 bar, of rigid rotors with unscaled harmonic vibrations, each in one conformer. The entropy of modes under about 100 cm⁻¹ is damped by Grimme's formula. All the methods share these terms.", "rates": "Transition-state theory from the free reactants over each saddle, with Eckart's tunnelling. That is in series with their meeting, as hard spheres 5 Å across, and with the products' parting, by detailed balance with such a meeting (or for a single product, with its falling apart at kT/h). They're forward rates, in the limit of high pressure, with any complex in a steady state. An error of 10 kJ/mol changes one eightfold at 300 °C. The shared entropies' error can be tenfold too, and isn't in the spread."}, "known_errors": ["Against measurements on small molecules, ωB97M-V missed three of our five marks. Its reaction enthalpies are off by 7 kJ/mol on average (8%) in 27 cases with no transition metal, which passed, and by 20 (24%) in 14 with one, which missed. Its 16 rates of abstraction are off threefold on average, which passed. Its 12 other rates are off twentyfold, and their changes between like cases by 106%, which missed. The worst are its only two of transition metals: Ti(NMe2)4 with NH3 is ten million times too slow, for no known reason, and Fe(CO)4 with H2, which changes spin, 20,000 times too fast. Its 20 activation energies are off by 7 kJ/mol (42%), which missed. In that order CCSD(T), which lacks that Ti case, is off by 6%, 16%, elevenfold, eightfold and 21%. Four more cases have no calculated rate. Nearly all the rates are of silanes and germanes, and none is of Mo, W, Ru, Rh or Ir, nor of an exchange between centres, a silylation, an addition to an oxo or a transfer of O.", "In 47 random cases with a rate, most of them small, a separate search from other random starts gave one over ten times higher in 1 (2%), by 300,000 times, and over ten times lower in 2.", "DFT refines only the potential's lowest saddle for a stage, unless that fails. "], "molecules": {"Ir(EtCp)": {"spin": "triplet", "other_spins_over_it_kJ_mol": {"singlet": {"ωB97M-V": 31.9, "PW6B95-D3(BJ)": 19.2, "PBE0-D3(BJ)": 24.8, "r²SCAN-D4": 25.7}}, "charges_e": ["Ir +0.04"], "dipole_D": 0.47, "symmetry_number": 1}, "SiH2Cl2": {"spin": "singlet", "reacting_bonds": ["Si–H 1.47 Å, order 0.94"], "charges_e": ["Si +0.35"], "dipole_D": 1.23, "symmetry_number": 2}, "IrH(SiHCl2)(EtCp)": {"spin": "singlet", "reacting_bonds": ["Ir–Si 2.22 Å, order 1.09", "Ir–H 1.60 Å, order 0.84"], "charges_e": ["Ir -0.01"], "dipole_D": 3.19, "symmetry_number": 1}}, "the_parted_bond_in_the_product": "Si–H 2.45 Å, order 0.10", "reaction_enthalpy_at_298_K_kJ_mol": {"ωB97M-V": -359.1, "PW6B95-D3(BJ)": -359.2, "PBE0-D3(BJ)": -363.8, "r²SCAN-D4": -360.6, "range": "4.7 kJ/mol, 1% of their mean size", "signs": "agree"}, "of_which_zero_point_kJ_mol": 8.1, "reaction_entropy_at_298_K_J_mol_K": -202.7, "ωB97M-V_reaction_free_energy_at_1_bar_kJ_mol": {"100 °C": -282.8, "200 °C": -261.8, "300 °C": -240.9, "400 °C": -220.2}, "paths": [{"whole_spin": "singlet", "tries": 76, "path": "The lowest found. A lower one may exist.", "stages": [{"no_barrier": "On the potential the free reactants can fall together into the product with no barrier. ωB97X-D3(BJ) single points at 18 places on that approach, from +45 to -398 kJ/mol over those molecules in their lowest spins, show none over 4 kJ/mol, though one between two of them wouldn't show, and that functional and basis tend to bind more than ωB97M-V does."}]}, {"whole_spin": "triplet", "tries": 88, "path": "The lowest found. A lower one may exist.", "stages": [{"no_barrier": "On the potential the free reactants can fall together into the product with no barrier. ωB97X-D3(BJ) single points at 24 places on that approach, from -2 to -282 kJ/mol over those molecules in their lowest spins, show none over 4 kJ/mol, though one between two of them wouldn't show, and that functional and basis tend to bind more than ωB97M-V does."}], "lowest_complexes_found": [{"what": "the reactants' complex", "enthalpy_over_the_free_reactants_at_298_K_kJ_mol": {"ωB97M-V": -106.0, "PW6B95-D3(BJ)": -115.4, "PBE0-D3(BJ)": -120.1, "r²SCAN-D4": -120.4, "range": "14.4 kJ/mol, 12% of their mean size", "signs": "agree"}, "entropy_at_298_K_J_mol_K": -164.6, "parting": ["Si–H 1.48 Å, order 0.90"], "forming": ["Ir–Si 2.54 Å, order 0.57", "Ir–H 2.91 Å, order 0.03"], "other_bonds_between_the_two": ["Ir–Cl 2.39 Å, order 0.46"], "charge_on_the_first_reactants_atoms_e": 0.07, "spin_on_them": 1.54}]}], "rates": {"whole_spin": "singlet", "no_saddle": "The methods enter only by the reaction's free energy, so their agreement says nothing of the rate's error.", "°C": [100, 200, 300, 400], "log10_rate_constant_cm3_per_molecule_and_s": {"hard spheres": [-9.6, -9.5, -9.5, -9.5]}, "ωB97M-V_log10_chance_per_collision": [0.0, 0.0, 0.0, 0.0], "ωB97M-V_limited_at_300_°C_by": "the reactants' meeting, so this is only a ceiling, and the need to line up can make the real rate far lower"}, "doubts": ["A single product has to lose its energy in collisions, so at a reactor's low pressure the rate can be far lower, or the product may fall apart in another way.", "An open 5d shell has strong spin–orbit coupling, which is left out, and can move these energies by tens of kJ/mol.", "Some of these results are doubtful; see the notes after them."], "notes_on_the_results": {"doubts": ["The rate is the singlet path's, which the reactants in their lowest spins can reach only by a change of spin. That crossing wasn't calculated, and can make it far slower.", "In the product an atom bridges the metal and a Si (Si–Cl 2.18 Å, order 0.82), which its formula doesn't show."]}, "run_times": ["search over shapes, conformers and spins, with the learned potential OrbMol-v2, 3 runs (5 to 22 atoms): 13 to 143 s each on 4 vCPUs (AMD EPYC, Intel Xeon).", "ωB97X-D3(BJ) relaxations and vibrations, and single points in four functionals, in PySCF, 2 runs (17 to 22 atoms): 2,548 to 2,814 s each on 16 vCPUs (AMD EPYC).", "ωB97X-D3(BJ) relaxations and vibrations, and single points in four functionals, in PySCF (5 atoms): 66 s on 4 vCPUs (AMD EPYC).", "search for a reaction's path, with the learned potential OrbMol-v2, 2 runs (22 atoms): 320 to 330 s each on 16 vCPUs (Intel Xeon).", "ωB97X-D3(BJ) single points along a path, in PySCF, 2 runs (22 atoms): 1,553 to 3,667 s each on 16 vCPUs (AMD EPYC, Intel Xeon).", "ωB97X-D3(BJ) relaxation of a complex, its vibrations, and single points in four functionals, in PySCF (22 atoms): 5,375 s on 16 vCPUs (AMD EPYC)."]}